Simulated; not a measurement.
{"material": "I4/mmm Gd₂BiO₂(001) on C222₁ BaNb₂O₆(021)", "family": "metals on semiconductors and insulators", "design": {"substrate": "BaNb2O6", "film": "Gd2BiO2", "fit": 1}, "method": "One abrupt interface between two stoichiometric slabs in vacuum, at 0 K, with the film strained to the substrate. Indices are on the axes of each space group's standard setting. Each crystal was relaxed beforehand in r²SCAN+rVV10 in VASP. The learned potential PET-MAD ranked its faces and endings, and with D3 chose the arrangement, and but for magnetic metals and some other magnets set the film's thinning and inner displacements and each slab's far face, which DFT holds as they are. r²SCAN+rVV10 in our DFT code (PAW, 480 eV, dipole correction) relaxed up to 6 Å on each side of the interface, and the same atoms of each slab alone, for up to three pairs of endings. The values are those of the pair with the highest work of separation less the cost of its two cuts, which is the potential's less what the bare slabs gain in DFT. Band edges are those of the unstrained bulk crystals in HSE06, plus any spin–orbit shift from r²SCAN in VASP, lined up by the atoms' potentials in each slab's middle, and followed to the interface along any field there.", "check_against_measurements": {"summary": "The barriers were compared with published measurements on 249 pairs, whatever face was measured and with a pair's two barriers related by its measured gap, and were 0.45 eV off for electrons and 0.53 for holes (root mean square), with the largest misses on wide gaps. Their differences between two substrates under one metal beat predicting none, though for electrons only narrowly without the gaps of over 5 eV, but those between two metals on one substrate didn't: they were 0.44 eV off against 0.38, though 70% of those measured at 0.2 eV or more had the right sign. The works were compared with those of 62 pairs, mostly from liquid drops on ceramics or glass and then raised by 28% (the median by which the solid metals' calculated surface energies exceed their liquids' measured surface tensions), and were 0.76 J/m² too high on average, most of all on nitrides, SiC and diamond, and their differences were worse than predicting none (1.04 against 0.54 J/m²). The dipole is unchecked. Where two metals' barriers were calculated to differ by 0.65 eV or more, the measured difference was typically a third of that, so a ranking of metals is the calculation's, and may not hold in real contacts. The 25 electron barriers that were calculated at 0.6 eV or less, with 1.5 eV or more for holes, were 0.5 eV too low on average. About a fifth of the library was added after this comparison: most of its magnets, ordered alloys and semimetals, every crystal of over 24 atoms, and those with Pr, Nd or a noble gas. Eleven electron barriers with those metals, seven of them Cr's, were then 0.77 eV off, or 0.43 without Cr on BN, which was 2.2 eV too low. Three more were stopped unfinished.", "properties": {"electron barrier": {"bar": "missed, with an error in a change of substrate of 0.63 eV, against a bar of 0.40 and 1.31 for predicting no change", "least_change_taken_as_resolved": "0.65 eV"}, "hole barrier": {"bar": "missed, with an error in a change of substrate of 0.80 eV, against a bar of 0.40 and 1.71 for predicting no change", "least_change_taken_as_resolved": "0.8 eV"}}, "failed": {"a barrier's change between two metals on one substrate": "an error of 0.44 eV, against a bar of 0.40 and 0.38 for predicting no change", "work of separation": "an error in a change of 1.04 J/m², against a bar of 0.45 and 0.54 for predicting no change"}}, "known_limit": "Against measurements of liquid metals on crystals with a gap, this method's works of separation did worse than predicting no change. They are those of ideal, clean faces, and can be many times the measured ones, above all on diamond, SiC and nitrides. Where our DFT code holds a lanthanide's 4f shell in the core, it uses pslibrary's PAW files with an added f projector. That projector was set by agreement with VASP, so a repeat in VASP isn't wholly independent.", "warnings": ["The 4f electrons of Gd are held in the core, as for a trivalent atom, by pslibrary's PAW files with an added f projector that was set by agreement with VASP.", "Only those faces of BaNb₂O₆ that have small cells were tried, so it may have one of lower energy.", "Nothing tests how far the two crystals would react in time, or whether this interface could be grown. Other faces, endings or oxygen contents can give very different values."], "caution": "Some of these results are doubtful; see the notes after them.", "substrate": {"formula": "BaNb2O6", "space_group": "C222_1", "lattice_lengths_A": [7.748, 12.237, 10.291], "face": "(021)", "cells_in_the_ending": 1, "outer_planes_before_relaxing": "BaO₃, Ba at 0.6 Å, Nb₂O₅ at 1.5 Å, Nb₂ at 1.9 Å (the cut goes through a plane of Ba₂O₆, and leaves it partly filled, with BaO₃)", "on_the_relaxed_bare_face": "each element's outermost atom lies at a depth of 0.0 Å for O, 0.5 Å for Ba and 1.5 Å for Nb", "hse06_gap_eV": 4.34, "r2scan_rvv10_gap_without_spin_orbit_coupling_eV": 3.36, "spin_orbit_coupling_included": true, "bare_ionisation_energy_eV": 7.14, "bare_electron_affinity_eV": 2.79}, "film": {"formula": "Gd2BiO2", "space_group": "I4/mmm", "lattice_lengths_A": [3.882, 3.882, 13.511], "face": "(001)", "cells_in_the_ending": 1, "outer_planes_before_relaxing": "Gd, O₂ at 1.1 Å, Gd at 2.3 Å", "on_the_relaxed_bare_face": "each element's outermost atom lies at a depth of 0.0 Å for Gd, 0.9 Å for O and 4.2 Å for Bi", "note": "The lattice lengths are the unstrained crystal's, and the bare levels the strained film's.", "bare_work_function_eV": 3.92}, "fit": "6 cells of Gd₂BiO₂(001) on 1 of BaNb₂O₆(021), with [100] along [100], in 92.8 Å² and 204 atoms; the film is strained by +2.8% and −0.2% in the plane and −0.6% along its normal", "values": {"electron_barrier_eV": 0.3, "hole_barrier_eV": 4.04, "work_of_separation_J_per_m2": 1.07, "shortest_distance_across_A": 2.18, "interface_dipole_eV": 0.82}, "standard_errors": {"electron_barrier_eV": 0.2, "hole_barrier_eV": 0.2, "interface_dipole_eV": 0.2}, "definitions": {"electron_barrier_eV": "The substrate's conduction edge less the Fermi level.", "hole_barrier_eV": "The Fermi level less the substrate's valence edge.", "work_of_separation_J_per_m2": "The energy to part the interface into two relaxed slabs, with the film still strained.", "shortest_distance_across_A": "The shortest distance between an atom of the substrate and one of the film.", "interface_dipole_eV": "How far joining raises the film's levels against the substrate's, from where a common vacuum level puts them.", "standard_errors": "Rough allowances for tied endings, a field in a slab, charge in r²SCAN's bands or a semimetal's gap on the k-mesh. They aren't statistical, and leave out the method's own error."}, "search": ["the learned potential PET-MAD, with D3's dispersion, relaxed 32 placings of 2 pairs of endings, and has a work of separation of 1.41 J/m² for this one", "BaNb₂O₆ ends, before relaxing and in one cell of its face, in BaO₃, Ba at 0.6 Å, Nb₂O₅ at 1.5 Å, Nb₂ at 1.9 Å (the cut goes through a plane of Ba₂O₆, and leaves it partly filled, with BaO₃)", "Gd₂BiO₂ ends, before relaxing and in one cell of its face, in Gd, O₂ at 1.1 Å, Gd at 2.3 Å", "the potential has no spin, and was given Y in place of Gd"], "other_endings": ["in the same DFT with Gd₂BiO₂ ending in Bi, Gd at 2.3 Å, which ranks 0.71 J/m² behind: electron barrier 0.33 eV, hole barrier 4.01 eV, dipole +1.59 eV and work of separation 0.23 J/m², with a bare work function of 4.72 eV for Gd₂BiO₂ and Bi–O nearest across (its joined cell's furthest atom, of Bi, moved 0.74 Å; less sure, for charge in r²SCAN's own bands and an unsettled relaxation)"], "bonding": "shortest distance across 2.18 Å (Gd–O, the film's atom first); contacts within 1.17 times their covalent radii and 0.7 Å of both atoms' shortest: Gd–O 4.3 per nm² at 2.18–2.39 Å, Gd–Ba 2.2 per nm² at 3.63–3.75 Å, Gd–Nb 1.1 per nm² at 3.71 Å", "structure": {"cell_A": [[7.748, 0.0, 0.0], [-3.874, 11.973, 0.0], [0.0, 0.0, 48.0]], "symbols": "O Ba O O Ba O Nb O O Nb O O Nb Nb O O O O O O O O Nb Nb O O Nb O O Nb O Ba O O Ba O O Ba O O Ba O Nb O O Nb O O Nb Nb O O O O O O O O Nb Nb O O Nb O O Nb O Ba O O Ba O O Ba O O Ba O Nb O O Nb O O Nb Nb O O O O O O O O Nb Nb O O Nb O O Nb O Ba O O Ba O O Ba O O Ba O Nb O O Nb O O Nb Nb O O O O O O O O Nb Nb O O Nb O O Nb O Ba O O Ba O Bi Gd O O Gd Bi Gd O O Gd Bi Gd O O Gd Bi Gd O O Gd Bi Gd O O Gd Bi Gd O O Gd Bi Gd O O Gd Bi Gd O O Gd Bi Gd O O Gd Bi Gd O O Gd Bi Gd O O Gd Bi Gd O O Gd", "substrate_atoms": 144, "positions_from_the_learned_potential_A": [[5.54, 0.83, 6.93], [3.91, 8.93, 7.37], [2.1, 7.1, 7.23], [-2.1, 6.92, 7.14], [3.98, 2.82, 7.87], [-3.7, 11.83, 8.11], [1.88, 6.39, 8.85], [-1.73, 10.06, 8.67], [-0.01, 6.03, 8.88], [-1.94, 6.27, 8.78], [3.92, 6.63, 9.2], [1.82, 10.15, 8.53], [1.92, 0.05, 9.05], [6.02, 0.12, 8.47], [6.1, 1.84, 9.43], [1.6, 1.94, 9.35], [3.72, 0.36, 8.74], [2.3, 4.54, 9.24], [5.49, 4.42, 9.14], [3.92, 9.24, 10.1], [1.68, 7.6, 10.35], [-1.62, 7.48, 10.38], [-1.95, 9.36, 10.46], [1.86, 9.67, 10.47], [-2.11, 11.52, 10.82], [3.87, 2.82, 10.7], [6.01, 3.24, 10.72], [0.01, 3.8, 10.78], [2.16, 11.52, 10.69], [2.04, 3.26, 10.74], [0.01, 9.77, 10.87], [3.85, 6.77, 11.9], [6.07, 2.05, 12.29], [1.71, 2.06, 12.28], [3.93, 0.36, 12.36], [-2.39, 9.37, 12.34], [2.42, 9.41, 12.35], [0.0, 6.32, 12.35], [5.56, 4.56, 12.26], [2.2, 4.58, 12.29], [-0.0, 0.07, 12.86], [-0.0, 8.93, 13.74], [5.94, 3.41, 13.84], [2.19, 7.16, 13.85], [3.88, 2.87, 13.86], [2.09, 3.34, 13.86], [-0.01, 3.86, 13.87], [-2.19, 7.15, 13.88], [1.79, 9.16, 14.15], [-2.06, 9.17, 14.22], [-1.65, 11.09, 14.45], [1.65, 11.1, 14.46], [3.88, 9.41, 14.6], [6.25, 1.83, 14.94], [1.46, 1.83, 14.94], [0.01, 6.22, 15.27], [5.52, 4.54, 15.42], [2.23, 4.54, 15.42], [1.81, 6.47, 15.66], [-2.09, 6.48, 15.73], [1.68, 8.48, 16.0], [3.87, 11.77, 16.01], [2.09, 0.32, 16.01], [3.88, 0.79, 16.01], [-1.69, 8.47, 16.03], [5.94, 0.26, 16.04], [3.87, 6.7, 16.14], [0.0, 3.59, 17.01], [-1.68, 10.99, 17.49], [1.69, 10.97, 17.51], [3.87, 9.27, 17.54], [1.5, 6.25, 17.57], [-1.46, 6.25, 17.57], [3.87, 3.24, 17.6], [1.69, 1.54, 17.62], [6.06, 1.52, 17.65], [0.0, 8.92, 18.12], [3.87, 5.81, 19.0], [2.06, 0.28, 19.1], [6.06, 4.04, 19.11], [3.88, 11.72, 19.12], [5.96, 0.21, 19.12], [3.87, 0.73, 19.13], [1.68, 4.02, 19.13], [5.66, 6.03, 19.41], [1.81, 6.04, 19.48], [2.23, 7.97, 19.71], [-2.23, 7.97, 19.72], [0.01, 6.28, 19.86], [-1.5, 10.68, 20.2], [1.46, 10.68, 20.2], [3.88, 3.1, 20.53], [1.65, 1.41, 20.68], [6.1, 1.41, 20.68], [5.69, 3.34, 20.92], [1.79, 3.35, 20.99], [5.56, 5.36, 21.26], [-0.01, 8.65, 21.27], [2.09, 9.17, 21.27], [3.88, 9.63, 21.27], [2.19, 5.34, 21.29], [-1.81, 9.1, 21.3], [-0.0, 3.57, 21.4], [3.87, 0.46, 22.27], [2.17, 7.97, 22.87], [-2.18, 7.94, 22.89], [-0.01, 6.17, 22.69], [5.37, 3.06, 22.86], [2.41, 3.06, 22.85], [0.02, 0.22, 22.71], [1.71, 10.52, 22.89], [-1.7, 10.48, 22.89], [3.88, 5.76, 23.22], [-0.02, 2.76, 24.32], [1.96, 9.35, 24.36], [2.1, 0.97, 24.56], [0.02, 8.77, 24.41], [-1.78, 9.26, 24.37], [3.86, 9.65, 24.46], [5.66, 0.94, 24.61], [1.81, 2.94, 24.68], [5.74, 2.84, 24.71], [6.12, 4.94, 24.85], [1.64, 4.99, 24.78], [3.9, 3.21, 25.1], [2.26, 7.9, 25.85], [-2.28, 7.87, 25.82], [0.06, 0.17, 26.58], [1.71, 10.58, 25.89], [-1.69, 10.59, 25.82], [2.02, 0.44, 26.46], [5.82, 0.4, 26.65], [1.71, 2.48, 26.6], [3.86, 5.74, 26.12], [-1.87, 6.11, 26.3], [0.0, 6.42, 26.5], [6.03, 2.36, 26.75], [1.93, 6.13, 26.29], [3.85, 0.73, 26.99], [3.9, 9.56, 27.05], [5.66, 5.48, 28.07], [2.07, 5.51, 28.07], [3.84, 3.48, 27.64], [2.08, 11.78, 28.55], [-0.03, 3.84, 41.07], [5.78, 1.85, 38.62], [-0.03, 1.85, 37.52], [5.78, 3.84, 37.57], [-0.03, 3.84, 36.48], [5.79, 1.85, 34.29], [-0.03, 11.86, 32.39], [5.79, 3.74, 30.88], [-0.03, 1.77, 31.08], [5.85, 1.6, 30.05], [3.84, 3.84, 41.07], [1.9, 1.85, 38.62], [3.84, 1.85, 37.52], [1.91, 3.84, 37.57], [3.84, 3.84, 36.48], [1.92, 1.85, 34.29], [3.86, 11.83, 32.42], [1.92, 3.76, 30.9], [3.87, 1.78, 30.92], [1.87, 1.68, 30.12], [-0.03, 7.83, 41.07], [5.78, 5.84, 38.62], [-0.03, 5.84, 37.52], [-1.97, 7.84, 37.57], [-0.03, 7.83, 36.48], [5.79, 5.84, 34.29], [3.87, 3.76, 32.14], [-1.95, 7.89, 30.98], [-0.02, 5.83, 31.15], [5.81, 5.83, 30.18], [3.84, 7.83, 41.07], [1.9, 5.84, 38.62], [3.84, 5.84, 37.52], [1.91, 7.84, 37.57], [3.84, 7.83, 36.48], [1.92, 5.84, 34.29], [-0.03, 3.78, 32.18], [1.91, 7.92, 30.92], [3.85, 5.82, 31.11], [1.9, 5.85, 30.17], [-0.03, 11.83, 41.07], [-1.97, 9.83, 38.62], [-0.03, 9.83, 37.52], [-1.97, 11.83, 37.57], [-0.03, 11.83, 36.48], [-1.96, 9.83, 34.29], [3.83, 7.87, 32.21], [-1.96, 11.84, 31.22], [-0.0, 9.91, 31.11], [-1.95, 9.94, 30.25], [3.84, 11.83, 41.07], [1.9, 9.83, 38.62], [3.84, 9.83, 37.52], [1.91, 11.83, 37.57], [3.84, 11.83, 36.48], [1.92, 9.83, 34.29], [0.0, 7.88, 32.23], [1.92, 11.85, 31.32], [3.83, 9.89, 31.09], [1.9, 10.06, 30.14]], "relaxed_positions_A": [[5.54, 0.83, 6.93], [3.91, 8.93, 7.37], [2.1, 7.1, 7.23], [-2.1, 6.92, 7.14], [3.98, 2.82, 7.87], [-3.7, 11.83, 8.11], [1.88, 6.39, 8.85], [-1.73, 10.06, 8.67], [-0.01, 6.03, 8.88], [-1.94, 6.27, 8.78], [3.92, 6.63, 9.2], [1.82, 10.15, 8.53], [1.92, 0.05, 9.05], [6.02, 0.12, 8.47], [6.1, 1.84, 9.43], [1.6, 1.94, 9.35], [3.72, 0.36, 8.74], [2.3, 4.54, 9.24], [5.49, 4.42, 9.14], [3.92, 9.24, 10.1], [1.68, 7.6, 10.35], [-1.62, 7.48, 10.38], [-1.95, 9.36, 10.46], [1.86, 9.67, 10.47], [-2.11, 11.52, 10.82], [3.87, 2.82, 10.7], [6.01, 3.24, 10.72], [0.01, 3.8, 10.78], [2.16, 11.52, 10.69], [2.04, 3.26, 10.74], [0.01, 9.77, 10.87], [3.85, 6.77, 11.9], [6.07, 2.05, 12.29], [1.71, 2.06, 12.28], [3.93, 0.36, 12.36], [-2.39, 9.37, 12.34], [2.42, 9.41, 12.35], [0.0, 6.32, 12.35], [5.56, 4.56, 12.26], [2.2, 4.58, 12.29], [0.0, 0.07, 12.86], [-0.0, 8.93, 13.74], [5.94, 3.41, 13.84], [2.19, 7.16, 13.85], [3.88, 2.87, 13.86], [2.09, 3.34, 13.86], [-0.01, 3.86, 13.87], [-2.19, 7.15, 13.88], [1.79, 9.16, 14.15], [-2.06, 9.17, 14.22], [-1.65, 11.09, 14.45], [1.65, 11.1, 14.46], [3.88, 9.41, 14.6], [6.25, 1.83, 14.94], [1.46, 1.83, 14.94], [0.01, 6.22, 15.27], [5.52, 4.54, 15.42], [2.23, 4.54, 15.42], [1.81, 6.47, 15.66], [-2.09, 6.48, 15.73], [1.68, 8.48, 16.0], [3.87, 11.77, 16.01], [2.09, 0.32, 16.01], [3.88, 0.79, 16.01], [-1.69, 8.47, 16.03], [5.94, 0.26, 16.04], [3.87, 6.7, 16.14], [0.0, 3.59, 17.01], [-1.68, 10.99, 17.49], [1.69, 10.97, 17.51], [3.87, 9.27, 17.54], [1.5, 6.25, 17.57], [-1.46, 6.25, 17.57], [3.87, 3.24, 17.6], [1.69, 1.54, 17.62], [6.06, 1.52, 17.65], [0.0, 8.92, 18.12], [3.87, 5.81, 19.0], [2.06, 0.28, 19.1], [6.06, 4.04, 19.11], [3.88, 11.72, 19.12], [5.96, 0.21, 19.12], [3.87, 0.73, 19.13], [1.68, 4.02, 19.13], [5.66, 6.03, 19.41], [1.81, 6.04, 19.48], [2.23, 7.97, 19.71], [-2.23, 7.97, 19.72], [0.01, 6.28, 19.86], [-1.5, 10.68, 20.2], [1.46, 10.68, 20.2], [3.88, 3.1, 20.53], [1.65, 1.41, 20.68], [6.1, 1.41, 20.68], [5.69, 3.34, 20.92], [1.79, 3.35, 20.99], [5.56, 5.36, 21.26], [-0.01, 8.65, 21.27], [2.09, 9.17, 21.27], [3.88, 9.63, 21.27], [2.19, 5.34, 21.29], [-1.81, 9.1, 21.3], [-0.0, 3.57, 21.4], [3.87, 0.46, 22.27], [2.17, 7.95, 22.83], [-2.2, 7.9, 22.81], [-0.02, 6.19, 22.73], [5.38, 3.1, 22.84], [2.39, 3.11, 22.83], [0.0, 0.16, 22.87], [1.69, 10.49, 22.87], [-1.71, 10.48, 22.82], [3.87, 5.72, 23.28], [-0.03, 2.69, 24.32], [1.74, 9.28, 24.37], [2.11, 0.94, 24.51], [-0.03, 8.7, 24.36], [-1.99, 9.29, 24.36], [3.88, 9.68, 24.41], [5.57, 0.94, 24.58], [1.82, 2.82, 24.71], [5.74, 2.82, 24.71], [6.11, 4.92, 24.89], [1.62, 4.95, 24.82], [3.88, 3.21, 25.09], [2.29, 7.87, 25.74], [-2.31, 7.84, 25.74], [0.04, 0.15, 26.42], [1.67, 10.55, 25.84], [-1.62, 10.56, 25.79], [2.15, 0.37, 26.54], [5.93, 0.37, 26.62], [1.76, 2.46, 26.64], [3.86, 5.75, 26.17], [-1.82, 6.12, 26.33], [0.02, 6.5, 26.5], [6.03, 2.34, 26.72], [1.94, 6.1, 26.28], [3.86, 0.73, 27.21], [3.88, 9.53, 27.02], [5.71, 5.39, 28.05], [2.02, 5.44, 28.05], [3.86, 3.51, 27.63], [2.19, 11.71, 28.48], [-0.04, 3.84, 41.14], [5.77, 1.85, 38.69], [-0.04, 1.85, 37.59], [5.77, 3.84, 37.64], [-0.04, 3.84, 36.55], [5.78, 1.85, 34.36], [-0.04, 11.88, 32.44], [5.79, 3.72, 30.89], [-0.03, 1.75, 31.06], [5.84, 1.57, 29.98], [3.83, 3.84, 41.14], [1.89, 1.85, 38.69], [3.83, 1.85, 37.59], [1.9, 3.84, 37.64], [3.83, 3.84, 36.55], [1.91, 1.85, 34.36], [3.86, 11.82, 32.45], [1.91, 3.73, 30.9], [3.85, 1.77, 30.89], [1.86, 1.65, 30.01], [-0.04, 7.83, 41.14], [5.77, 5.84, 38.69], [-0.04, 5.84, 37.59], [-1.98, 7.83, 37.64], [-0.04, 7.83, 36.55], [5.78, 5.84, 34.36], [3.86, 3.72, 32.17], [-1.95, 7.89, 31.06], [-0.03, 5.81, 31.24], [5.81, 5.83, 30.19], [3.83, 7.83, 41.14], [1.89, 5.84, 38.69], [3.83, 5.84, 37.59], [1.9, 7.83, 37.64], [3.83, 7.83, 36.55], [1.91, 5.84, 34.36], [-0.04, 3.73, 32.23], [1.9, 7.92, 30.97], [3.84, 5.81, 31.15], [1.88, 5.84, 30.18], [-0.04, 11.82, 41.14], [-1.98, 9.83, 38.69], [-0.04, 9.83, 37.59], [-1.98, 11.82, 37.64], [-0.04, 11.82, 36.55], [-1.97, 9.83, 34.36], [3.83, 7.88, 32.27], [-1.96, 11.85, 31.23], [-0.01, 9.91, 31.2], [-1.92, 9.92, 30.21], [3.83, 11.82, 41.14], [1.89, 9.83, 38.69], [3.83, 9.83, 37.59], [1.9, 11.82, 37.64], [3.83, 11.82, 36.55], [1.91, 9.83, 34.36], [-0.0, 7.88, 32.32], [1.9, 11.84, 31.3], [3.83, 9.88, 31.09], [1.88, 10.03, 30.12]], "largest_force_eV_per_A": 0.058}, "notes_on_the_results": {"warnings": ["BaNb₂O₆'s bare levels, and so the dipole, are those of its partly filled plane, and may be far from a real surface's. So may the line-up, where the crystals hardly bond.", "The Fermi level has reached r²SCAN's own conduction band, whose carriers hold it back, so the barriers are less sure. The edges are read just behind the relaxed atoms."]}, "run_times": ["structure search with the learned potential PET-MAD and D3 (204 atoms): 651 s on 16 vCPUs (AMD EPYC).", "r²SCAN+rVV10 potentials and edges of a bulk crystal in our DFT code (36 atoms): 14 s on 16 vCPUs (AMD EPYC).", "HSE06 band edges of a bulk crystal in our DFT code (36 atoms): 18 s on 60 vCPUs (AMD EPYC).", "r²SCAN+rVV10 relaxation of a slab in our DFT code, 8 runs (60 to 204 atoms): 466 to 11,012 s each on 16 vCPUs (AMD EPYC, Intel Xeon).", "r²SCAN+rVV10 single point of a slab in our DFT code, 2 runs (204 atoms): 3,173 to 4,197 s each on 60 vCPUs (Intel Xeon).", "r²SCAN+rVV10 relaxation of a slab in our DFT code (144 atoms): 194 s on 16 vCPUs (Intel Xeon).", "r²SCAN+rVV10 single point of a slab in our DFT code (144 atoms): 220 s on 16 vCPUs (Intel Xeon).", "r²SCAN+rVV10 single point of a slab in our DFT code, 2 runs (60 atoms): 236 to 334 s each on 16 vCPUs (AMD EPYC)."]}